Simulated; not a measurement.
{"formula": "Gd4Zr3O12", "space_group": "P-1", "property": "core-level binding energy in X-ray photoemission", "of": {"line": "Zr 3d5/2"}, "method": {"name": "HSE06 without the valence electrons' spin–orbit coupling, with a core electron taken out of one atom in a supercell of 152 atoms, and the valence electrons relaxed (ΔSCF)", "program": "dft", "known_error": "In our tests without moments, this calculation in HSE06 put 15 measured lines of elements past Ti too low by 0.4 to 2.8 eV, so only differences between one element's crystals should be set against measurements."}, "notes": ["The spins were started in the crystal's antiferromagnetic order.", "The hole leaves the supercell charged. The DFT code adds 0.33 eV for its periodic images, with the electrons' permittivity of 4.7 to 4.9 that it gives in PBEsol.", "Counted from the valence band's top, an energy tells as much of that top as of the atom's charge, and a spectrum that is counted from the Fermi level would lie higher.", "The sites of Zr are numbered as the structure lists them, and a value without a site is the mean over its atoms.", "The energies are the calculation's own, with no measured line to set their scale. In the supercell, the DFT code's search for a lower state of the electrons was off. Satellites, vibrations and surfaces are left out.", "The remaining notes are on the crystal's structure and ground state.", "The gap in r²SCAN is typically 20 to 30% too narrow, by our tests.", "r²SCAN can choose the wrong magnetic order, or give one to a crystal that really has none."], "caution": "The crystal's structure or ground state is in some doubt; see the notes after the results.", "structure": {"cell": {"a": 6.37, "b": 6.435, "c": 6.637, "alpha": 99.89, "beta": 98.14, "gamma": 99.84}, "sites": [["Gd", "2i", 0.3005, 0.1345, 0.6091], ["Gd", "2i", 0.3849, 0.6997, 0.8665], ["Zr", "1a", 0, 0, 0], ["Zr", "2i", 0.1525, 0.601, 0.3321], ["O", "2i", 0.0153, 0.6805, 0.8766], ["O", "2i", 0.0785, 0.9069, 0.2991], ["O", "2i", 0.1688, 0.4316, 0.5743], ["O", "2i", 0.312, 0.0637, 0.9406], ["O", "2i", 0.4077, 0.8094, 0.5629], ["O", "2i", 0.4126, 0.5841, 0.1814]], "relaxed_in": "r²SCAN", "starting_structure": "a guess, made by putting other elements into another crystal's structure, and relaxing or resizing it with learned potentials"}, "values": {"binding_energy_from_the_valence_band_top_eV": 177.77, "binding_energy_from_the_valence_band_top_by_site_eV": {"Zr1": 177.7, "Zr2": 177.8}, "counted_from": "the valence band's top"}, "ground_state": {"method": "r²SCAN", "program": "dft", "energy_above_hull_meV_per_atom": 0, "magnetic_order": "antiferromagnetic", "kind_of_order_is_decided_in_this_method": false}, "notes_on_the_results": {"notes": ["The same calculation in plain r²SCAN gives a mean of 179.75 eV. Part of that difference is the core's own, and alike in all of the element's crystals.", "The remaining notes are on the crystal's structure and ground state.", "Learned potentials relaxed some other structures of this formula and put them higher, and DFT didn't calculate them, so one may still be lower.", "The magnetic order is undecided, since the lowest states are too close to rank with confidence."]}, "run_times": {"this_property": ["HSE06 single point (38 atoms, 12 k-points, spin-polarised): 82 s on 16 vCPUs (AMD EPYC).", "PBEsol DFPT permittivity and Born charges with their ground state (38 atoms, 24 k-points, further k-points of its own for the field's response, spin-polarised): 2.9 min on 16 vCPUs (AMD EPYC).", "pydefect, image-charge correction: 2 s on 4 vCPUs (AMD EPYC).", "HSE06 ΔSCF core-level binding energy from a ground state and a core-hole run, 2 runs (152 atoms, 4 k-points, spin-polarised): 4.1 to 4.3 h each on 32 vCPUs (Intel Xeon).", "r²SCAN single point (38 atoms, 16 k-points, spin-polarised): 23 s on 16 vCPUs (AMD EPYC).", "r²SCAN ΔSCF core-level binding energy from a ground state and a core-hole run, 2 runs (152 atoms, 4 k-points, spin-polarised): 13 to 19 min each on 16 vCPUs (AMD EPYC).", "Together these used 278 vCPU-hours."]}}